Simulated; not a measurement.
{"material": "Fd-3m Ca₂Ta₂O₇(100) on I-4 Cu₂ZnSnS₄(001)", "family": "junctions of semiconductors and insulators", "design": {"substrate": "Cu2ZnSnS4", "film": "Ca2Ta2O7", "fit": 1}, "method": "One abrupt interface between two stoichiometric slabs in vacuum, at 0 K, with the film strained to the substrate. Indices are on the axes of each space group's standard setting. Each crystal was relaxed beforehand in r²SCAN+rVV10 in VASP. The learned potential PET-MAD ranked its faces and endings, and with D3 chose the arrangement, and but for magnetic metals and some other magnets set the film's thinning and inner displacements and each slab's far face, which DFT holds as they are. r²SCAN+rVV10 in our DFT code (PAW, 480 eV, dipole correction) relaxed up to 6 Å on each side of the interface, and the same atoms of each slab alone, for up to three pairs of endings. The values are those of the pair with the highest work of separation less the cost of its two cuts, which is the potential's less what the bare slabs gain in DFT. Band edges are those of the unstrained bulk crystals in HSE06, plus any spin–orbit shift from r²SCAN in VASP, lined up by the atoms' potentials in each slab's middle, and followed to the interface along any field there.", "check_against_measurements": {"summary": "The valence offsets were compared with published measurements on 103 pairs, whatever face was measured, and the conduction offsets on 40, many of them derived from measured gaps. They were 0.91 and 0.93 eV off (root mean square). Half of the valence offsets were within 0.38 eV, but 19 missed by over 1 eV, and the worst by 3.9 eV. Sorted afterwards, those with a face that is said to be made neutral by a partly filled plane, or with a warning of a field, did no better than predicting no change, and those with a gap of over 6 eV were about 1.2 eV off. The work and the dipole are unchecked. About a fifth of the library was added after this comparison: most of its magnets, ordered alloys and semimetals, every crystal of over 24 atoms, and those with Pr, Nd or a noble gas.", "properties": {"valence offset": {"bar": "missed, with a mean error in a change of 0.92 eV, against a bar of 0.35 and 1.76 for predicting no change", "least_change_taken_as_resolved": "0.95 eV"}, "conduction offset": {"bar": "missed, with a mean error in a change of 0.70 eV, against a bar of 0.35 and 1.42 for predicting no change", "least_change_taken_as_resolved": "0.95 eV"}}}, "warnings": ["Nothing tests how far the two crystals would react in time, or whether this interface could be grown. Other faces, endings or oxygen contents can give very different values."], "caution": "Some of these results are doubtful; see the notes after them.", "substrate": {"formula": "Cu2ZnSnS4", "space_group": "I-4", "lattice_lengths_A": [5.396, 5.396, 10.769], "face": "(001)", "cells_in_the_ending": 2, "outer_planes_before_relaxing": "CuSn, S₄ at 1.4 Å, Cu₂Zn₂ at 2.7 Å", "on_the_relaxed_bare_face": "each element's outermost atom lies at a depth of 0.0 Å for Sn, 0.7 Å for Cu, 1.0 Å for S and 2.3 Å for Zn", "hse06_gap_eV": 1.33, "r2scan_rvv10_gap_without_spin_orbit_coupling_eV": 0.49, "spin_orbit_coupling_included": true, "bare_ionisation_energy_eV": 5.33, "bare_electron_affinity_eV": 4.0}, "film": {"formula": "Ca2Ta2O7", "space_group": "Fd-3m", "lattice_lengths_A": [10.412, 10.412, 10.412], "face": "(100)", "cells_in_the_ending": 1, "outer_planes_before_relaxing": "O, CaTa at 1.3 Å, O at 2.0 Å, O₄ at 2.6 Å (the cut goes through a plane of O₅, and leaves it partly filled, with O)", "on_the_relaxed_bare_face": "each element's outermost atom lies at a depth of 0.0 Å for O, 1.3 Å for Ca and 1.4 Å for Ta", "note": "The lattice lengths are the unstrained crystal's, and the bare levels the strained film's.", "hse06_gap_eV": 3.71, "r2scan_rvv10_gap_without_spin_orbit_coupling_eV": 2.78, "spin_orbit_coupling_included": true, "bare_ionisation_energy_eV": 6.67, "bare_electron_affinity_eV": 2.96}, "fit": "1 cell of Ca₂Ta₂O₇(100) on 2 of Cu₂ZnSnS₄(001), with [011] along [110], in 58.2 Å² and 157 atoms; the film is strained by +3.6% and +3.6% in the plane and −2.5% along its normal", "values": {"valence_offset_eV": -1.33, "conduction_offset_eV": 1.06, "work_of_separation_J_per_m2": 1.91, "shortest_distance_across_A": 1.92, "interface_dipole_eV": 0.01, "alignment": "straddling (type I), with the lower conduction edge in Cu₂ZnSnS₄ and the higher valence edge in Cu₂ZnSnS₄"}, "standard_errors": {}, "definitions": {"valence_offset_eV": "The film's valence edge less the substrate's.", "conduction_offset_eV": "The film's conduction edge less the substrate's.", "work_of_separation_J_per_m2": "The energy to part the interface into two relaxed slabs, with the film still strained.", "shortest_distance_across_A": "The shortest distance between an atom of the substrate and one of the film.", "interface_dipole_eV": "How far joining raises the film's levels against the substrate's, from where a common vacuum level puts them."}, "search": ["the learned potential PET-MAD, with D3's dispersion, relaxed 64 placings of 2 pairs of endings, and has a work of separation of 1.95 J/m² for this one", "Cu₂ZnSnS₄(001) is made neutral by a partly filled outer plane, and ends, before relaxing and in 2 cells of its face, in CuSn, S₄ at 1.4 Å, Cu₂Zn₂ at 2.7 Å", "Ca₂Ta₂O₇ ends, before relaxing and in one cell of its face, in O, CaTa at 1.3 Å, O at 2.0 Å, O₄ at 2.6 Å (the cut goes through a plane of O₅, and leaves it partly filled, with O)"], "other_endings": ["in the same DFT with Cu₂ZnSnS₄ ending in CuZn, S₄ at 1.3 Å, Cu₂Sn₂ at 2.7 Å, which ranks 0.91 J/m² behind: valence offset −2.36 eV, conduction offset +0.02 eV, dipole −1.33 eV and work of separation 1.03 J/m², with a bare ionisation energy of 5.64 eV for Cu₂ZnSnS₄ and O–Zn nearest across (its joined cell's furthest atom, of O, moved 0.54 Å; less sure, for a rearranged bare slab)"], "bonding": "shortest distance across 1.92 Å (O–Cu, the film's atom first); contacts within 1.17 times their covalent radii and 0.7 Å of both atoms' shortest: O–Cu 1.7 per nm² at 1.92 Å, O–Sn 5.2 per nm² at 2.06–2.07 Å, Ta–S 3.4 per nm² at 2.46 Å, Ca–S 3.4 per nm² at 2.85 Å", "structure": {"cell_A": [[5.396, 5.396, 0.0], [-5.396, 5.396, 0.0], [0.0, 0.0, 60.48]], "symbols": "Cu Sn S S S S Cu Zn Cu Zn S S S S Cu Sn Cu Sn S S S S Cu Zn Cu Zn S S S S Cu Sn Cu Sn S S S S Cu Zn Cu Zn S S S S Cu Sn Cu Sn S S S S Cu Zn Cu Zn S S S S Cu Sn Cu Sn S S S S Cu Zn Cu Zn S S S S Cu Sn O Ca Ta O O O O O O Ca Ca Ta Ta O O O O O O O Ca Ca Ta Ta O O O O O O O Ca Ca Ta Ta O O O O O O O Ca Ca Ta Ta O O O O O O O Ca Ca Ta Ta O O O O O O O Ca Ca Ta Ta O O O O O O Ca Ta O", "substrate_atoms": 80, "positions_from_the_learned_potential_A": [[-0.12, 2.83, 8.29], [-2.01, 4.81, 7.38], [1.45, 4.24, 8.49], [-1.2, 6.82, 8.58], [-4.05, 4.08, 8.6], [3.94, 6.59, 8.49], [0.04, 0.1, 9.77], [2.67, 2.72, 9.67], [-0.03, 5.34, 9.83], [2.62, 7.96, 9.75], [4.02, 4.16, 11.11], [-3.95, 6.68, 11.17], [-1.45, 4.07, 11.18], [1.37, 6.59, 11.2], [2.74, 5.36, 12.54], [-0.01, 8.1, 12.49], [-2.69, 5.39, 12.55], [0.01, 2.69, 12.51], [3.97, 6.7, 13.94], [-3.97, 4.09, 13.94], [-1.43, 6.7, 13.94], [1.43, 4.09, 13.94], [2.7, 2.7, 15.24], [-5.4, 5.4, 15.24], [-2.7, 2.7, 15.24], [0.0, 5.4, 15.24], [1.31, 1.43, 16.54], [-1.31, 9.36, 16.54], [1.31, 6.82, 16.54], [-1.31, 3.97, 16.54], [0.0, 2.7, 17.93], [-2.7, 5.4, 17.93], [0.0, 8.09, 17.93], [2.7, 5.4, 17.93], [1.27, 4.0, 19.33], [-1.27, 6.79, 19.33], [1.27, 9.4, 19.33], [-1.27, 1.39, 19.33], [0.0, 0.0, 20.63], [2.7, 2.7, 20.63], [0.0, 5.4, 20.63], [-2.7, 2.7, 20.63], [4.0, 4.13, 21.93], [-4.0, 6.67, 21.93], [-1.39, 4.13, 21.93], [1.39, 6.67, 21.93], [2.7, 5.4, 23.32], [0.0, 8.09, 23.32], [-2.7, 5.4, 23.32], [0.0, 2.7, 23.32], [3.97, 6.7, 24.71], [-3.97, 4.09, 24.71], [-1.43, 6.7, 24.71], [1.43, 4.09, 24.71], [2.7, 2.7, 26.01], [0.0, 0.0, 26.01], [-2.7, 2.7, 26.01], [0.0, 5.4, 26.01], [1.31, 1.43, 27.31], [-1.31, 9.36, 27.31], [1.31, 6.82, 27.31], [-1.31, 3.97, 27.31], [-0.01, 2.68, 28.67], [-2.7, 5.4, 28.72], [-0.01, 8.08, 28.71], [2.7, 5.4, 28.73], [1.23, 3.99, 30.04], [-1.28, 6.8, 30.11], [1.26, 9.39, 30.1], [-1.24, 1.4, 30.08], [-5.34, 5.42, 31.42], [2.64, 2.72, 31.39], [-0.06, 5.32, 31.4], [-2.67, 2.7, 31.39], [3.94, 4.18, 32.63], [-3.96, 6.65, 32.74], [-1.45, 4.17, 32.73], [1.44, 6.6, 32.59], [-2.22, 5.9, 34.0], [-0.1, 2.63, 34.2], [-3.49, 7.18, 53.1], [-5.02, 5.59, 51.77], [-2.73, 7.97, 51.68], [1.82, 4.1, 51.24], [-1.07, 1.09, 50.6], [-3.52, 6.8, 50.46], [-0.82, 8.22, 51.21], [-1.41, 4.71, 50.72], [1.28, 9.52, 50.08], [2.7, 5.47, 49.45], [-0.11, 2.94, 49.7], [-2.53, 5.31, 49.46], [-0.02, 8.25, 49.42], [-1.28, 6.77, 48.82], [1.28, 4.06, 48.22], [-0.9, 9.47, 48.33], [-1.98, 3.99, 48.16], [1.37, 7.34, 48.44], [-4.04, 6.03, 48.07], [3.93, 6.69, 47.57], [-0.04, 5.35, 46.94], [2.6, 2.65, 46.99], [-5.37, 5.37, 46.95], [2.68, 7.99, 46.95], [1.25, 9.39, 46.28], [-1.43, 6.69, 45.68], [0.59, 1.29, 45.68], [1.89, 6.69, 45.68], [-1.45, 3.34, 45.68], [3.94, 4.64, 45.69], [1.25, 3.99, 45.09], [-2.75, 5.3, 44.43], [-0.05, 8.0, 44.41], [2.67, 5.4, 44.39], [-0.03, 2.7, 44.45], [3.95, 6.69, 43.74], [1.27, 9.39, 43.15], [-0.81, 3.99, 43.15], [3.29, 3.99, 43.15], [1.24, 1.94, 43.14], [1.25, 6.04, 43.15], [-1.45, 6.69, 42.56], [5.34, 5.37, 41.89], [2.64, 8.07, 41.87], [-0.03, 5.27, 41.85], [-2.73, 7.97, 41.91], [1.25, 3.99, 41.2], [3.97, 6.69, 40.61], [0.59, 6.69, 40.61], [-3.51, 6.69, 40.6], [-1.45, 8.74, 40.61], [-1.46, 4.64, 40.62], [1.25, 9.38, 40.02], [2.66, 5.3, 39.32], [-0.04, 2.59, 39.38], [-2.74, 5.39, 39.36], [-0.03, 8.09, 39.34], [-1.47, 6.67, 38.64], [1.24, 3.96, 38.05], [-0.83, 9.38, 38.06], [-2.09, 4.0, 38.1], [1.22, 7.32, 38.05], [-4.14, 6.06, 38.1], [3.91, 6.65, 37.56], [-0.23, 5.24, 36.88], [-2.87, 7.9, 36.86], [0.01, 10.72, 36.8], [2.73, 8.0, 36.87], [1.22, 9.35, 36.18], [-1.36, 6.74, 35.49], [2.03, 6.72, 35.47], [-1.36, 3.32, 35.67], [0.57, 1.36, 35.65], [3.97, 4.75, 35.48], [0.06, 8.12, 34.55], [2.53, 5.25, 34.33], [1.28, 4.02, 34.85]], "relaxed_positions_A": [[-0.12, 2.83, 8.29], [-2.01, 4.81, 7.38], [1.45, 4.24, 8.49], [-1.2, 6.82, 8.58], [-4.05, 4.08, 8.6], [3.94, 6.59, 8.49], [0.04, 0.1, 9.77], [2.67, 2.72, 9.67], [-0.03, 5.34, 9.83], [2.62, 7.96, 9.75], [4.02, 4.16, 11.11], [-3.95, 6.68, 11.17], [-1.45, 4.07, 11.18], [1.37, 6.59, 11.2], [2.74, 5.36, 12.54], [-0.01, 8.1, 12.49], [-2.69, 5.39, 12.55], [0.01, 2.69, 12.51], [3.97, 6.7, 13.94], [-3.97, 4.09, 13.94], [-1.43, 6.7, 13.94], [1.43, 4.09, 13.94], [2.7, 2.7, 15.24], [-5.4, 5.4, 15.24], [-2.7, 2.7, 15.24], [0.0, 5.4, 15.24], [1.31, 1.43, 16.54], [-1.31, 9.36, 16.54], [1.31, 6.82, 16.54], [-1.31, 3.97, 16.54], [0.0, 2.7, 17.93], [-2.7, 5.4, 17.93], [0.0, 8.09, 17.93], [2.7, 5.4, 17.93], [1.27, 4.0, 19.33], [-1.27, 6.79, 19.33], [1.27, 9.4, 19.33], [-1.27, 1.39, 19.33], [0.0, 0.0, 20.63], [2.7, 2.7, 20.63], [0.0, 5.4, 20.63], [-2.7, 2.7, 20.63], [4.0, 4.13, 21.93], [-4.0, 6.67, 21.93], [-1.39, 4.13, 21.93], [1.39, 6.67, 21.93], [2.7, 5.4, 23.32], [0.0, 8.09, 23.32], [-2.7, 5.4, 23.32], [0.0, 2.7, 23.32], [3.97, 6.7, 24.71], [-3.97, 4.09, 24.71], [-1.43, 6.7, 24.71], [1.43, 4.09, 24.71], [2.7, 2.7, 26.01], [0.0, 0.0, 26.01], [-2.7, 2.7, 26.01], [0.0, 5.4, 26.01], [1.31, 1.43, 27.31], [-1.31, 9.36, 27.31], [1.31, 6.82, 27.31], [-1.31, 3.97, 27.31], [-0.02, 2.68, 28.65], [-2.7, 5.39, 28.72], [-0.01, 8.09, 28.71], [2.71, 5.41, 28.72], [1.23, 3.98, 30.03], [-1.27, 6.8, 30.11], [1.26, 9.39, 30.11], [-1.23, 1.41, 30.09], [-5.36, 5.43, 31.42], [2.63, 2.71, 31.37], [-0.05, 5.32, 31.37], [-2.67, 2.72, 31.4], [3.93, 4.16, 32.63], [-3.94, 6.64, 32.75], [-1.43, 4.19, 32.75], [1.43, 6.61, 32.61], [-2.19, 5.92, 33.99], [-0.1, 2.61, 34.21], [-3.49, 7.18, 53.13], [-5.01, 5.59, 51.79], [-2.73, 7.96, 51.7], [1.83, 4.1, 51.26], [-1.07, 1.09, 50.63], [-3.51, 6.79, 50.48], [-0.81, 8.22, 51.23], [-1.41, 4.71, 50.74], [1.28, 9.51, 50.11], [2.7, 5.47, 49.48], [-0.1, 2.93, 49.72], [-2.52, 5.3, 49.49], [-0.02, 8.25, 49.45], [-1.27, 6.76, 48.85], [1.29, 4.05, 48.25], [-0.9, 9.46, 48.35], [-1.98, 3.98, 48.18], [1.38, 7.34, 48.46], [-4.04, 6.03, 48.1], [3.94, 6.68, 47.59], [-0.04, 5.35, 46.96], [2.61, 2.65, 47.01], [-5.37, 5.37, 46.97], [2.68, 7.99, 46.97], [1.26, 9.38, 46.3], [-1.43, 6.69, 45.71], [0.59, 1.29, 45.71], [1.89, 6.69, 45.7], [-1.45, 3.34, 45.71], [3.94, 4.64, 45.72], [1.26, 3.98, 45.12], [-2.74, 5.3, 44.45], [-0.05, 7.99, 44.43], [2.67, 5.4, 44.41], [-0.03, 2.7, 44.47], [3.95, 6.68, 43.76], [1.27, 9.38, 43.17], [-0.8, 3.99, 43.18], [3.29, 3.98, 43.17], [1.25, 1.94, 43.16], [1.25, 6.03, 43.18], [-1.44, 6.69, 42.58], [5.34, 5.37, 41.92], [2.64, 8.07, 41.89], [-0.02, 5.27, 41.87], [-2.72, 7.97, 41.93], [1.26, 3.99, 41.22], [3.97, 6.69, 40.63], [0.59, 6.68, 40.63], [-3.5, 6.69, 40.63], [-1.45, 8.73, 40.63], [-1.45, 4.64, 40.64], [1.26, 9.38, 40.04], [2.66, 5.31, 39.33], [-0.06, 2.59, 39.38], [-2.75, 5.37, 39.39], [-0.04, 8.08, 39.35], [-1.46, 6.67, 38.67], [1.24, 3.95, 38.06], [-0.81, 9.37, 38.08], [-2.08, 4.0, 38.13], [1.24, 7.32, 38.08], [-4.13, 6.05, 38.13], [3.92, 6.65, 37.57], [-0.23, 5.23, 36.9], [-2.88, 7.88, 36.88], [-0.01, 10.74, 36.82], [2.72, 8.02, 36.86], [1.22, 9.34, 36.21], [-1.35, 6.75, 35.51], [2.04, 6.72, 35.48], [-1.34, 3.31, 35.7], [0.6, 1.37, 35.69], [4.0, 4.78, 35.48], [0.06, 8.14, 34.57], [2.53, 5.25, 34.34], [1.28, 4.01, 34.86]], "largest_force_eV_per_A": 0.019}, "notes_on_the_results": {"known_limit": "Our DFT code often warns that a k-mesh, which is shifted off Γ, lacks the crystal's symmetry. For 107 bulk crystals with that warning, the HSE06 gaps were within 0.1 eV of VASP's. Its effect on the slabs is untested. ", "warnings": ["The slab of Cu₂ZnSnS₄ carries a field, by which its levels are put 0.23 eV lower at the interface than in its middle. The values are less sure for that.", "Alone, the slab of Cu₂ZnSnS₄ has states deep in its gap, as a face that isn't fully reconstructed does. Its bare levels, the dipole and the work may therefore be far from a real surface's, and so may the line-up where the crystals hardly bond.", "In the slab of Ca₂Ta₂O₇, the elements' potentials have shifted from the bulk's by amounts that differ by 0.29 eV, and their mean places its edges.", "Ca₂Ta₂O₇'s bare levels, and so the dipole, are those of its partly filled plane, and may be far from a real surface's. So may the line-up, where the crystals hardly bond.", "The joined cell has next to no gap in r²SCAN, so the offsets depend on how the states there are filled.", "The joined cell has rearranged, moving an atom of O in Ca₂Ta₂O₇ by 3.0 Å, and another search could end elsewhere.", "The crystals have begun to react or mix, and the values include that. These atoms have lost at least half of their shortest bonds to their own crystal, and are bonded to the other: 1 O of Ca₂Ta₂O₇ (from Ta to Sn).", "Alone, the slab of Cu₂ZnSnS₄ has rearranged, moving an atom of Sn by 1.5 Å. Its bare levels are that slab's, and the work is measured against it."]}, "run_times": ["structure search with the learned potential PET-MAD and D3 (157 atoms): 494 s on 16 vCPUs (AMD EPYC).", "r²SCAN+rVV10 potentials and edges of a bulk crystal in our DFT code, 2 runs (8 to 22 atoms): 8 to 14 s each on 16 vCPUs (AMD EPYC).", "HSE06 band edges of a bulk crystal in our DFT code (8 atoms): 19 s on 16 vCPUs (AMD EPYC).", "HSE06 band edges of a bulk crystal in our DFT code (22 atoms): 15 s on 60 vCPUs (Intel Xeon).", "r²SCAN+rVV10 relaxation of a slab in our DFT code, 5 runs (77 to 157 atoms): 44 to 1,012 s each on 16 vCPUs (AMD EPYC).", "r²SCAN+rVV10 single point of a slab in our DFT code, 5 runs (77 to 157 atoms): 80 to 668 s each on 16 vCPUs (AMD EPYC, Intel Xeon)."]}